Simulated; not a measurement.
{"formula": "La5Sn2Sb", "space_group": "I4/mcm", "property": "orbital make-up of the electronic states", "method": {"name": "r²SCAN, with Löwdin's projections of the states", "program": "our DFT code", "known_error": "In our tests on 61 crystals, our DFT code and VASP agreed within 0.05 eV on a centre and 1 point on a share nine times in ten, but another choice of orbitals often changes a share by 10 to 60% of itself, and typically moves a centre by 0.1 eV, or by 0.3 for an early metal's d and 0.7 for a metal's p."}, "notes": ["Our DFT code projects the states on free atoms' orbitals, made orthogonal by Löwdin's method, and our own script averages over energy, so counts and shares are approximate.", "A shell's centre is the mean energy of the middle 80% of its filled states, over all its element's atoms, and its marks are the means around their 10% and 90% points. Its count includes its share of the bonds, so a formally empty shell has one too.", "Energies are from the Fermi level, and states are counted down to −12 eV, or −17 for La 5d, Sn 5s, Sn 5p, Sb 5s and Sb 5p. A shell may have gaps between its marks, so its centre is a mean and needn't be a level. Weight in a distant band can pull a mark far out, and the centre too.", "Densities of states are of both spins, and are converged to about 5%, except beside narrow peaks and in dips. Those at the Fermi level are averaged over about 0.1 eV, so beside a steep edge they take in its tail.", "The rest of the states lies in shells that aren't named, such as most elements' outer s, or in no orbital, as between the atoms. Most metals' empty p shells aren't projected on, so their neighbours' counts and shares take in part of that weight.", "The d shell of La is wide enough to take in part of the neighbours' states, so its weight in the filled states and at the Fermi level can be too high.", "The f shell of La is empty in the free atom, so its count is mixed in from other states, and its weight in the filled states and at the Fermi level depends much on the projection.", "These states are calculated without spin–orbit coupling, which would split Sb 5p and Sn 5p.", "The remaining notes are on the crystal's structure and ground state.", "r²SCAN can give a metal moments that are too large, or that the real one lacks, and can choose the wrong order."], "values": {"filled_shells": {"La 5d": {"electrons_per_atom": 2.2, "centre_eV": -1.52, "lower_mark_eV": null, "upper_mark_eV": -0.2}, "La 4f": {"electrons_per_atom": 0.1, "centre_eV": -1.22, "lower_mark_eV": -3.5, "upper_mark_eV": -0.2}, "Sn 5s": {"electrons_per_atom": 1.3, "centre_eV": -7.06, "lower_mark_eV": -7.7, "upper_mark_eV": -5.7}, "Sn 5p": {"electrons_per_atom": 2.8, "centre_eV": -1.75, "lower_mark_eV": -2.9, "upper_mark_eV": -0.8}, "Sb 5s": {"electrons_per_atom": 1.5, "centre_eV": -9.3, "lower_mark_eV": -9.4, "upper_mark_eV": -9.1}, "Sb 5p": {"electrons_per_atom": 3.7, "centre_eV": -2.59, "lower_mark_eV": -3.2, "upper_mark_eV": -1.6}}, "states_at_the_fermi_level_per_eV_per_atom": 0.68, "mean_states_per_eV_per_atom_in_ranges_from_the_fermi_level": {"−1.5 to 0 eV": 0.76, "−0.3 to 0 eV": 0.77, "0 to 0.3 eV": 0.78, "0 to 1.5 eV": 1.26}, "shares_at_the_fermi_level_percent": {"La 5d": 79, "La 4f": 6, "Sn 5p": 6, "Sb 5p": 1, "the rest": 7}, "states_at_the_fermi_level_per_eV_per_atom_of_its_element": {"La 5d": 0.86, "La 4f": 0.069, "Sn 5s": 0.01, "Sn 5p": 0.17, "Sb 5s": 0.009, "Sb 5p": 0.066}}, "structure": {"cell": {"a": 8.581, "c": 14.556}, "sites": [["La", "4c", 0, 0, 0], ["La", "16l", 0.1615, 0.6615, 0.1491], ["Sn", "8h", 0.3628, 0.8628, 0], ["Sb", "4a", 0, 0, 0.25]], "relaxed_in": "r²SCAN", "starting_structure": "a guess, made by putting other elements into a known structure and scaling its cell"}, "ground_state": {"method": "r²SCAN", "program": "our DFT code", "energy_above_hull_meV_per_atom": 40, "magnetic_order": "ferromagnetic"}, "notes_on_the_results": {"notes": ["Part of La 5d lies far down, among the s bands, which pull its lower mark down to −4.9 eV, so that isn't given as a value.", "Within 1.5 eV of the Fermi level the density of states, per eV and atom and averaged over about 0.1 eV, is highest (2.73) at the upper end of that range. Within 1.5 eV of the Fermi level it is lowest (0.41) at −0.65 eV."]}, "run_times": {"this_property": ["Our DFT code, r²SCAN single point with density of states (16 atoms, 5×5×5 k-mesh, 9×9×9 k-mesh for the density of states, spin-polarised): 1.9 min on 16 vCPUs (Intel Xeon)."]}}